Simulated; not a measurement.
{"property": "how strain changes a point defect's energies", "host": "4H-SiC", "formula": "SiC", "defect": "an interstitial Co", "symbol": "Co_i", "method": "Plane-wave PAW DFT, in a supercell of 400 sites with one k-point at Γ, Gaussian smearing of 0.01 eV and no symmetry, at 0 K and without vibrations, dispersion or spin–orbit coupling. Each charge starts from its own lowest site, structure and spin, which a search of many sites, rebonded shapes and random moves had found in r²SCAN and HSE06, without strain. HSE06 relaxed the atoms to 0.005 eV/Å without strain, and to 0.01 at each strain of the series. DD-r²SCAN and r²SCAN each moved the atoms again, without strain. Each method has its own lattice and elastic constants, and its cutoff's middle is 390 eV in HSE06, 570 eV in DD-r²SCAN and 570 eV in r²SCAN. DD-r²SCAN is a dielectric-dependent global hybrid on r²SCAN, whose 15.1% of exact exchange is the inverse of r²SCAN's optical permittivity. G₀W₀ gives only the slope of the host's gap, on r²SCAN's orbitals and lattice and among 6×6×2 k-points. Each relaxed cell was searched for lower electronic states, with an open shell's net spin held. A strained one starts from the unstrained structure and magnetic order, so another form may come lower under strain. Dipoles come from the stress less the perfect supercell's, averaged over the defect's own symmetry. Charged formation energies have Kumagai and Oba's correction, with r²SCAN's static permittivity and its slope in the strain. Their dipoles take the band edge's own slope, in place of the program's estimated offset.", "known_error": "Against measurements, and as a share of their mean size, HSE06 missed the volumes of 12 dopants in Si, Ge, GaAs and diamond by 20% on average, the pressure shifts of 16 levels in Si, Ge, GaAs and InP by 19%, and the traceless dipoles of 6 defects in Si and diamond by 26%, with every clear sign right. Most of those levels' shifts are largely the band's own. No other host was checked, and so no oxide or nitride.", "definitions": "Strain and stress are positive in tension. The conventional cell's a lies along x and its b in the plane of x and y, and tensors are listed as xx, yy, zz, yz, xz and xy. The elastic dipole is minus the formation energy's slope in the strain, with the atoms' chemical potentials fixed. The relaxation volume is that energy's slope in the pressure, where 1 Å³ is 6.24 meV/GPa. It's the crystal's change of volume at a fixed number of sites. An atom's listed neighbours are only its nearest, and may leave out bonds that are over about a tenth longer. A charged defect's values depend on where its electrons go, and have the Fermi level tied to the valence band's top unless they name the conduction band. Where a strain splits either edge, dipoles and slopes take its mean, while the series takes the highest valence state and the lowest conduction one. Under biaxial strain the crystal is a film on the named plane with a free face, and under uniaxial stress a bar along the named direction with free sides, both by linear elasticity. The values hold only for the printed form and its copies under the host's symmetry. Any form on an unlike site or along an unlike bond (basal instead of along c, or the reverse) wasn't strained, though it can lie close in energy and have slopes of the other sign.", "notes": [], "host_crystal": {"space_group": "P6_3mc", "a_b_c_Å": {"HSE06": [3.073, 3.073, 10.056], "DD-r²SCAN": [3.069, 3.069, 10.048], "r²SCAN": [3.078, 3.078, 10.077]}, "volume_per_atom_Å3": {"HSE06": 10.28, "DD-r²SCAN": 10.25, "r²SCAN": 10.33}, "bulk_modulus_GPa": {"HSE06": 233, "DD-r²SCAN": 235, "r²SCAN": 227}, "elastic_constants_in_HSE06_GPa": {"C11": 528, "C12": 115, "C13": 58, "C33": 577, "C44": 171, "C66": 207}, "band_gap_eV": {"HSE06": 3.15, "DD-r²SCAN": 3.51, "r²SCAN": 2.61}, "gap_under_pressure_meV_per_GPa": {"HSE06": 2.4, "DD-r²SCAN": 3.0, "r²SCAN": 2.3, "G₀W₀": 4.4}, "dipole_to_add_per_unit_charge_for_the_conduction_band_in_HSE06_eV": [-2.6, -2.6, 6.7, 0.0, 0.0, 0.0]}, "states": [{"charge": 1, "net_spin_μB": 2, "structure_in_HSE06": {"point_group_within_0.04_Å": "3m", "in_words": "One Co lies between the sites, with 3 C at 2.12 Å, 3 Si at 2.12 Å, 3 C at 2.29 Å and 3 Si at 2.52 Å. The largest moments, in μB, are 1.63 on Co.", "nearest_atoms_Å": ["Co 0.00 0.00 0.00", "Si 0.00 -1.93 -0.87", "Si 1.67 0.97 -0.87", "C 0.00 -1.81 1.10", "C 1.57 0.90 1.10", "Si -1.67 0.97 -0.87", "C -1.57 0.90 1.10", "C 1.54 -0.89 -1.43", "C -1.54 -0.89 -1.43", "C 0.00 1.78 -1.43", "Si 1.58 -0.91 1.74", "Si -1.58 -0.91 1.74", "Si 0.00 1.82 1.74"]}, "Bader_charges_and_volumes_in_HSE06": "Co +0.31 e and 8.5 Å³; the perfect host's C -2.87 e and 16.3 Å³; the perfect host's Si +2.87 e and 4.3 Å³", "elastic_dipole_eV": {"HSE06": [14.5, 14.5, 5.3, 0.0, 0.0, 0.0], "DD-r²SCAN": [14.8, 14.8, 5.7, 0.0, 0.0, 0.0], "r²SCAN": [14.4, 14.4, 5.5, 0.0, 0.0, 0.0]}, "relaxation_volume_Å3": {"HSE06": 7.9, "DD-r²SCAN": 8.0, "r²SCAN": 8.0}, "relaxation_volume_with_the_Fermi_level_at_the_conduction_band_Å3": {"HSE06": 8.2, "DD-r²SCAN": 8.5, "r²SCAN": 8.4}, "slopes_of_the_formation_energy": {"meV_per_%_of_biaxial_strain": {"(0 0 1)": {"HSE06": -279, "DD-r²SCAN": -285, "r²SCAN": -278}}, "meV_per_%_of_strain_under_uniaxial_stress": {"[1 0 0]": {"HSE06": -111, "DD-r²SCAN": -114, "r²SCAN": -111}}}}, {"charge": -1, "net_spin_μB": 0, "structure_in_HSE06": {"point_group_within_0.1_Å": "3m", "in_words": "One Co lies between the sites, with 4 C at 1.99 to 2.00 Å and 6 Si at 2.21 to 2.23 Å.", "nearest_atoms_Å": ["Co 0.00 0.00 0.00", "C -1.63 -0.94 0.65", "C 0.00 1.88 0.65", "C 1.63 -0.94 0.65", "C 0.00 0.00 -2.00", "Si -1.57 0.91 1.27", "Si 0.00 -1.81 1.27", "Si 1.57 0.91 1.27", "Si -1.57 -0.91 -1.30", "Si 0.00 1.81 -1.30", "Si 1.57 -0.91 -1.30"]}, "Bader_charges_and_volumes_in_HSE06": "Co -0.46 e and 10.4 Å³", "elastic_dipole_eV": {"HSE06": [9.6, 9.6, 14.2, 0.0, 0.0, 0.0], "DD-r²SCAN": [9.8, 9.8, 14.5, 0.0, 0.0, 0.0], "r²SCAN": [9.9, 9.9, 14.7, 0.0, 0.0, 0.0]}, "relaxation_volume_Å3": {"HSE06": 7.7, "DD-r²SCAN": 7.8, "r²SCAN": 8.1}, "relaxation_volume_with_the_Fermi_level_at_the_conduction_band_Å3": {"HSE06": 7.3, "DD-r²SCAN": 7.3, "r²SCAN": 7.8}, "slopes_of_the_formation_energy": {"meV_per_%_of_biaxial_strain": {"(0 0 1)": {"HSE06": -163, "DD-r²SCAN": -170, "r²SCAN": -172}}, "meV_per_%_of_strain_under_uniaxial_stress": {"[1 0 0]": {"HSE06": -65, "DD-r²SCAN": -68, "r²SCAN": -69}}}}], "levels": [{"transition": "(+1/-1)", "above_the_valence_band_eV": {"HSE06": 2.01, "DD-r²SCAN": 2.15, "r²SCAN": 1.28}, "growth_of_its_distance_from_the_valence_band_meV_per_GPa": {"HSE06": -1, "DD-r²SCAN": -1, "r²SCAN": 0}, "growth_of_its_distance_from_the_conduction_band_meV_per_GPa": {"HSE06": 3, "DD-r²SCAN": 4, "r²SCAN": 2}}], "agreement_of_the_methods": "Each of the defect's volumes and slopes has 3 methods. Of the 8 that aren't close to zero, they agree on every sign, and their range is a median 4% of the largest size.", "series_in_HSE06": {"hydrostatic_pressure": {"volume_change_%": [-1.5, 0.0, 1.5], "pressure_GPa": [3.6, 0.0, -3.38], "band_gap_eV": [3.154, 3.146, 3.137], "charge_+1": {"change_in_formation_energy_meV": [175, 0, -168], "the_same_at_the_conduction_band_meV": [183, 0, -177], "mean_distance_from_Co_to_its_6_nearest_C_Å": [2.19, 2.202, 2.213]}, "charge_-1": {"change_in_formation_energy_meV": [171, 0, -162], "mean_distance_from_Co_to_its_4_nearest_C_Å": [1.986, 1.994, 2.003]}, "(+1/-1)_above_the_valence_band_eV": [2.007, 2.009, 2.012]}, "biaxial_strain_on_(0 0 1)": {"strain_%": [-2.0, -1.0, 0.0, 1.0, 2.0], "stress_GPa": [-13.71, -6.58, 0.0, 6.06, 11.62], "volume_change_per_unit_strain": 1.8, "band_gap_eV": [2.986, 3.073, 3.146, 3.145, 3.042], "rise_of_the_valence_top_beyond_its_mean_slope_meV": [14, 3, 0, 62, 158], "charge_+1": {"change_in_formation_energy_meV": [601, 290, 0, -211, -375], "the_same_at_the_conduction_band_meV": [441, 217, 0, -212, -479], "mean_distance_from_Co_to_its_6_nearest_C_Å": [2.176, 2.189, 2.202, 2.215, 2.228]}, "charge_-1": {"change_in_formation_energy_meV": [318, 161, 0, -223, -476], "mean_distance_from_Co_to_its_4_nearest_C_Å": [1.974, 1.984, 1.994, 2.005, 2.016]}, "(+1/-1)_above_the_valence_band_eV": [1.867, 1.944, 2.009, 2.002, 1.958]}, "uniaxial_stress_along_[1 0 0]": {"strain_%": [-1.0, 0.0, 1.0], "stress_GPa": [-5.12, 0.0, 4.87], "volume_change_per_unit_strain": 0.71, "band_gap_eV": [3.04, 3.146, 3.068], "rise_of_the_valence_top_beyond_its_mean_slope_meV": [55, 0, 50], "charge_+1": {"change_in_formation_energy_meV": [166, 0, -61], "the_same_at_the_conduction_band_meV": [60, 0, -139], "mean_distance_from_Co_to_its_6_nearest_C_Å": [2.197, 2.202, 2.207]}, "charge_-1": {"change_in_formation_energy_meV": [9, 0, -115], "mean_distance_from_Co_to_its_4_nearest_C_Å": [1.99, 1.994, 1.999]}, "(+1/-1)_above_the_valence_band_eV": [1.93, 2.009, 1.982]}}, "run_times": ["HSE06 relaxation and search for lower states of the perfect supercell, in the DFT code (400 atoms): 36 s on one H200.", "HSE06 relaxation and search for lower states, in the DFT code, 2 runs (401 atoms): 34 to 37 s each on one H200.", "HSE06 relaxations and searches for lower states under strain of the perfect supercell, in the DFT code, 3 runs (400 atoms): 63 to 113 s each on one H200.", "HSE06 relaxations and searches for lower states under strain, in the DFT code, 2 runs (401 atoms): 218 to 277 s each on one H200.", "DD-r²SCAN relaxation and search for lower states of the perfect supercell, in the DFT code (400 atoms): 55 s on one H200.", "DD-r²SCAN relaxation and search for lower states, in the DFT code, 2 runs (401 atoms): 58 to 67 s each on one H200.", "r²SCAN relaxation and search for lower states of the perfect supercell, in the DFT code (400 atoms): 135 s on 16 vCPUs (AMD EPYC).", "r²SCAN relaxation and search for lower states, in the DFT code, 2 runs (401 atoms): 246 to 488 s each on 16 vCPUs (AMD EPYC, Intel Xeon)."]}